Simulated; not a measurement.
{"series": "W at the grain boundaries of Ir (fcc)", "what_changes": "the boundary", "about": "These values are gathered from the members' own records, and the series may have further members that aren't given here. A pair of members is compared in the methods that have both. The methods disagree on it if two put it in opposite orders, each by more than any stated margin, and it's otherwise too close to tell if one is within that margin. Signs are counted likewise. A percentage is null where the mean size is within the margin. Agreement between methods doesn't show that they're right.", "quantities": [{"quantity": "segregation energy, in eV: the guest's lowest form at the boundary less its lowest in the bulk, so negative where it's bound", "methods_and_checks": ["r²SCAN relaxations, from a learned potential's search, with the other methods as single points on those structures, scaled to their own lattices. They're at 0 K, with one guest in a small periodic cell. In our tests on 14 cases in metals, twice the area moved the lowest segregation energy by 0.04 eV on average (6% of the mean size, and at most 0.20 eV), and the change in the work of separation by 0.05 eV on average (5% of the mean size, and at most 0.39 eV). Harder searches on other potentials found a form over 0.05 eV lower, in the bulk or at the boundary, in none of 40 random cases, and on the faces in 1 of 40. This sort missed its lab check, of segregation energies in metals. Differences between guests' enthalpies in one metal were off by 0.43 eV, or 139% of their measured size. The median of three of our higher-energy boundaries stood for a polycrystal. Ours is the lowest site's energy at 0 K, while a measurement is made hot, and averages over many sites."], "members": [{"member": "Σ3 (111)[1-10] symmetric tilt boundary", "r²SCAN": -0.08, "PBEsol": -0.08, "RPBE": -0.07}, {"member": "Σ11 (113)[1-10] symmetric tilt boundary", "r²SCAN": -0.05, "PBEsol": -0.06, "RPBE": -0.05}, {"member": "Σ3 (112)[1-10] symmetric tilt boundary", "r²SCAN": -0.05, "PBEsol": -0.06, "RPBE": -0.05}, {"member": "Σ9 (221)[1-10] symmetric tilt boundary", "r²SCAN": -0.2, "PBEsol": -0.2, "RPBE": -0.19}, {"member": "Σ5 (001) twist boundary", "r²SCAN": -0.21, "PBEsol": -0.21, "RPBE": -0.19}, {"member": "Σ7 (321)[-111] symmetric tilt boundary", "r²SCAN": -0.01, "PBEsol": 0.0, "RPBE": -0.01}, {"member": "Σ9 (114)[1-10] symmetric tilt boundary", "r²SCAN": -0.36, "PBEsol": -0.46, "RPBE": -0.35}, {"member": "Σ5 (210)[001] symmetric tilt boundary", "r²SCAN": -0.11, "PBEsol": -0.11, "RPBE": -0.1}, {"member": "Σ5 (310)[001] symmetric tilt boundary", "r²SCAN": -0.32, "PBEsol": -0.31, "RPBE": -0.29}], "agreement": {"margin": 0.05, "all methods": {"on_each_member's_sign": {"agree": 6, "disagree": 0, "too_close_to_tell": 3}, "on_each_pair's_order": {"agree": 26, "disagree": 0, "too_close_to_tell": 10}}, "PBEsol against r²SCAN": {"on_each_member's_sign": {"agree": 6, "disagree": 0, "too_close_to_tell": 3}, "on_each_pair's_order": {"agree": 26, "disagree": 0, "too_close_to_tell": 10}, "mean_difference": -0.0111, "mean_absolute_difference_as_percent_of_the_mean_size": 10.1, "mean_absolute_difference_in_changes_between_members_as_percent_of_their_mean_size": 19.6}, "RPBE against r²SCAN": {"on_each_member's_sign": {"agree": 6, "disagree": 0, "too_close_to_tell": 3}, "on_each_pair's_order": {"agree": 26, "disagree": 0, "too_close_to_tell": 10}, "mean_difference": 0.01, "mean_absolute_difference_as_percent_of_the_mean_size": 6.5, "mean_absolute_difference_in_changes_between_members_as_percent_of_their_mean_size": 7.5}}}, {"quantity": "change in the ideal work of separation, in eV for each guest, when the boundary is parted into two free faces, with the guest in its lowest form on or just under either face", "methods_and_checks": ["r²SCAN relaxations, from a learned potential's search, with the other methods as single points on those structures, scaled to their own lattices. They're at 0 K, with one guest in a small periodic cell. In our tests on 14 cases in metals, twice the area moved the lowest segregation energy by 0.04 eV on average (6% of the mean size, and at most 0.20 eV), and the change in the work of separation by 0.05 eV on average (5% of the mean size, and at most 0.39 eV). Harder searches on other potentials found a form over 0.05 eV lower, in the bulk or at the boundary, in none of 40 random cases, and on the faces in 1 of 40. This sort passed its lab check, of the sign of a guest's effect on cohesion in metals. Most of those measurements are loose, and the size of the change is unchecked."], "members": [{"member": "Σ3 (111)[1-10] symmetric tilt boundary", "r²SCAN": -0.28, "PBEsol": -0.24, "RPBE": -0.25}, {"member": "Σ11 (113)[1-10] symmetric tilt boundary", "r²SCAN": 0.04, "PBEsol": 0.04, "RPBE": 0.03}, {"member": "Σ3 (112)[1-10] symmetric tilt boundary", "r²SCAN": -0.13, "PBEsol": -0.12, "RPBE": -0.12}, {"member": "Σ9 (221)[1-10] symmetric tilt boundary", "r²SCAN": -0.21, "PBEsol": -0.19, "RPBE": -0.19}, {"member": "Σ5 (001) twist boundary", "r²SCAN": -0.16, "PBEsol": -0.12, "RPBE": -0.14}, {"member": "Σ7 (321)[-111] symmetric tilt boundary", "r²SCAN": -0.26, "PBEsol": -0.27, "RPBE": -0.25}, {"member": "Σ9 (114)[1-10] symmetric tilt boundary", "note": "The parted cell's thin grains or its second boundary changed as it relaxed. ", "r²SCAN": -0.07, "PBEsol": 0.06, "RPBE": -0.05}, {"member": "Σ5 (210)[001] symmetric tilt boundary", "note": "So its faces are metastable, and the value of a guest that disturbs them is unsure by up to about 0.5 eV.", "r²SCAN": -0.12, "PBEsol": -0.12, "RPBE": -0.12}, {"member": "Σ5 (310)[001] symmetric tilt boundary", "r²SCAN": 0.01, "PBEsol": 0.02, "RPBE": 0.01}], "agreement": {"margin": 0.05, "all methods": {"on_each_member's_sign": {"agree": 6, "disagree": 1, "too_close_to_tell": 2}, "on_each_pair's_order": {"agree": 25, "disagree": 0, "too_close_to_tell": 11}}, "PBEsol against r²SCAN": {"on_each_member's_sign": {"agree": 6, "disagree": 1, "too_close_to_tell": 2}, "on_each_pair's_order": {"agree": 25, "disagree": 0, "too_close_to_tell": 11}, "mean_difference": 0.0267, "mean_absolute_difference_as_percent_of_the_mean_size": 20.3, "mean_absolute_difference_in_changes_between_members_as_percent_of_their_mean_size": 32.0}, "RPBE against r²SCAN": {"on_each_member's_sign": {"agree": 6, "disagree": 0, "too_close_to_tell": 3}, "on_each_pair's_order": {"agree": 28, "disagree": 0, "too_close_to_tell": 8}, "mean_difference": 0.0111, "mean_absolute_difference_as_percent_of_the_mean_size": 9.4, "mean_absolute_difference_in_changes_between_members_as_percent_of_their_mean_size": 11.2}}}]}